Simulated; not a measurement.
{"series": "Pairs of Si on a site of Hf with a defect on a site of O in polar orthorhombic HfO2, at the charge +1", "what_changes": "the partner", "about": "These values are gathered from the members' own records, and the series may have further members that aren't given here. A pair of members is compared in the methods that have both. The methods disagree on it if two put it in opposite orders, each by more than any stated margin, and it's otherwise too close to tell if one is within that margin. Signs are counted likewise. A percentage is null where the mean size is within the margin. Agreement between methods doesn't show that they're right.", "quantities": [{"quantity": "the relaxation volume with the Fermi level tied to the conduction band's edge, in Å³", "methods_and_checks": ["Plane-wave PAW DFT, from supercells' stresses, with each method on its own lattice. Against measurements, and as a share of their mean size, HSE06 missed the volumes of 12 dopants in Si, Ge, GaAs and diamond by 20% on average, the pressure shifts of 16 levels in Si, Ge, GaAs and InP by 19%, and the traceless dipoles of 6 defects in Si and diamond by 26%, with every clear sign right. Most of those levels' shifts are largely the band's own. No other host was checked, and so no oxide or nitride."], "members": [{"member": "C on a site of O", "HSE06": 0.5, "DD-r²SCAN": 0.7, "r²SCAN": 0.7}, {"member": "F on a site of O", "HSE06": 6.2, "DD-r²SCAN": 6.0, "r²SCAN": 6.3}, {"member": "N on a site of O", "HSE06": 3.6, "DD-r²SCAN": 3.6, "r²SCAN": 3.8}, {"member": "a vacancy of O", "HSE06": -8.0, "DD-r²SCAN": -8.0, "r²SCAN": -7.8}], "agreement": {"margin": 0.7, "all methods": {"on_each_member's_sign": {"agree": 3, "disagree": 0, "too_close_to_tell": 1}, "on_each_pair's_order": {"agree": 6, "disagree": 0}}, "DD-r²SCAN against HSE06": {"on_each_member's_sign": {"agree": 3, "disagree": 0, "too_close_to_tell": 1}, "on_each_pair's_order": {"agree": 6, "disagree": 0}, "mean_difference": 0.0, "mean_absolute_difference_as_percent_of_the_mean_size": 2.2, "mean_absolute_difference_in_changes_between_members_as_percent_of_their_mean_size": 2.6}, "r²SCAN against HSE06": {"on_each_member's_sign": {"agree": 3, "disagree": 0, "too_close_to_tell": 1}, "on_each_pair's_order": {"agree": 6, "disagree": 0}, "mean_difference": 0.175, "mean_absolute_difference_as_percent_of_the_mean_size": 3.8, "mean_absolute_difference_in_changes_between_members_as_percent_of_their_mean_size": 0.7}}}]}